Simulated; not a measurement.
{"formula": "Pd8Al2Se", "space_group": "P4/mmm", "property": "plasma frequency and Fermi velocity", "method": {"name": "r²SCAN", "program": "The DFT code and BoltzTraP2 26.3.1", "known_error": "In our tests on 28 metals, its plasma frequencies missed the measured ones by 13% in the median and were mostly too high, most of all in the magnets Fe and FeSn, at 1.7 and 2.6 times the measured."}, "notes": ["BoltzTraP2 interpolated the bands from 767 irreducible k-points. The sums over the Fermi surface are at 300 K, without spin–orbit coupling. The plasma frequency is Drude's, unscreened. All electrons are taken to have one mean free path λ, which isn't calculated. Correlations that make electrons heavier are left out."], "values": {"plasma_frequency_eV": 2.92, "rms_fermi_velocity_1e5_m_per_s": 4.35, "resistivity_times_mean_free_path_1e-16_ohm_m2": 29.5, "lowest_plasma_frequency_eV": 2.83, "highest_plasma_frequency_eV": 3.1, "resistivity_times_mean_free_path_along_best_axis_1e-16_ohm_m2": 27.7, "resistivity_times_mean_free_path_along_worst_axis_1e-16_ohm_m2": 34.1}, "structure": {"cell": {"a": 3.938, "c": 10.803}, "sites": [["Pd", "2e", 0, 0.5, 0.5], ["Pd", "2g", 0, 0, 0.3253], ["Pd", "4i", 0, 0.5, 0.1515], ["Al", "2h", 0.5, 0.5, 0.3281], ["Se", "1a", 0, 0, 0]], "relaxed_in": "r²SCAN", "starting_structure": "a guess, made by putting other elements into another crystal's structure, and relaxing or resizing it with learned potentials"}, "ground_state": {"method": "r²SCAN", "program": "dft", "energy_above_hull_meV_per_atom": 11, "magnetic_order": "none"}, "notes_on_the_results": {"notes": ["The plasma frequency is 2.83 eV in the ab plane and 3.10 along c, with a root mean square of 2.92. On their own k-mesh, these sums have 0.26 states per eV and atom at the Fermi level.", "The resistivity times λ is 27.7 × 10⁻¹⁶ Ω m² in the ab plane and 34.1 along c, with a harmonic mean of 29.5."]}, "run_times": {"this_property": ["r²SCAN single point with band energies (11 atoms, 256 k-points, bands at 56 k-points): 17 s on 4 vCPUs (AMD EPYC).", "r²SCAN single point with band energies, 6 runs (11 atoms, 256 k-points): from 10 s (bands at 126 k-points) to 19 s (bands at 767 k-points) on 16 vCPUs (AMD EPYC), summing to 93 s.", "BoltzTraP2, band interpolation and Boltzmann transport, 4 runs (11 atoms): from 4 s (8 bands, 56 irreducible k-points) to 8 s (9 bands, 767 irreducible k-points) on 4 vCPUs (AMD EPYC), summing to 23 s.", "Together these used 27 vCPU-minutes."]}}